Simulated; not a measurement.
{"formula": "CuPSe3", "space_group": "P4_2/mnm", "property": "orbital make-up of the electronic states", "method": {"name": "r²SCAN, with Löwdin's projections of the states", "program": "our DFT code", "known_error": "In our tests on 61 crystals, our DFT code and VASP agreed within 0.05 eV on a centre and 1 point on a share nine times in ten, but another choice of orbitals often changes a share by 10 to 60% of itself, and typically moves a centre by 0.1 eV, or by 0.3 for an early metal's d and 0.7 for a metal's p."}, "notes": ["Our DFT code projects the states on free atoms' orbitals, made orthogonal by Löwdin's method, and our own script averages over energy, so counts and shares are approximate.", "A shell's centre is the mean energy of the middle 80% of its filled states, over all its element's atoms, and its marks are the means around their 10% and 90% points. Its count includes its share of the bonds, so a formally empty shell has one too.", "Energies are from the valence-band top, and states are counted down to −12 eV, or −17 for P 3p and Se 4p. A shell may have gaps between its marks, so its centre is a mean and needn't be a level. Weight in a distant band can pull a mark far out, and the centre too.", "The shares of the highest filled and the lowest empty state are means over any states that are degenerate with them. Those within 0.3 eV can differ, since a flatter band nearby can outweigh that state.", "The rest of the states lies in shells that aren't named, such as most elements' outer s, or in no orbital, as between the atoms. Most metals' empty p shells aren't projected on, so their neighbours' counts and shares take in part of that weight.", "These states are calculated without spin–orbit coupling, which would split Se 4p.", "The remaining notes are on the crystal's structure and ground state.", "r²SCAN puts Cu's and Ag's filled d levels too high, so such a compound's gap is typically 0.6 to 1.1 eV too narrow, and can close."], "values": {"filled_shells": {"Cu 3d": {"electrons_per_atom": 9.7, "centre_eV": -1.89, "lower_mark_eV": -3.4, "upper_mark_eV": -0.6}, "P 3p": {"electrons_per_atom": 3.0, "centre_eV": null, "lower_mark_eV": null, "upper_mark_eV": -3.5}, "Se 4p": {"electrons_per_atom": 4.4, "centre_eV": -3.39, "lower_mark_eV": -6.9, "upper_mark_eV": -0.7}}, "shares_within_0.3_eV_of_the_valence_band_top_percent": {"Se 4p": 55, "Cu 3d": 40, "P 3p": 2, "the rest": 3}, "shares_within_0.3_eV_of_the_conduction_band_bottom_percent": {"Se 4p": 59, "P 3p": 13, "Cu 3d": 4, "the rest": 24}, "shares_of_the_highest_filled_state_percent": {"Se 4p": 61, "Cu 3d": 37, "the rest": 2}, "shares_of_the_lowest_empty_state_percent": {"Se 4p": 52, "P 3p": 19, "Cu 3d": 9, "the rest": 20}}, "structure": {"cell": {"a": 5.568, "c": 15.898}, "sites": [["Cu", "4d", 0, 0.5, 0.25], ["P", "4e", 0, 0, 0.096], ["Se", "4f", 0.2159, 0.2159, 0], ["Se", "8j", 0.2564, 0.2564, 0.3359]], "relaxed_in": "r²SCAN", "starting_structure": "a guess, made by putting other elements into another crystal's structure, and relaxing or resizing it with learned potentials"}, "ground_state": {"method": "r²SCAN", "program": "our DFT code", "energy_above_hull_meV_per_atom": 8, "magnetic_order": "none"}, "notes_on_the_results": {"notes": ["Part of P 3p lies far down, among the s bands, which pull its lower mark down to −14.0 eV, and can pull its centre too, which comes out at −7.02 eV, so neither is given as a value."]}, "run_times": {"this_property": ["Our DFT code, r²SCAN single point with density of states (20 atoms, 108 k-points, 400-point k-mesh for the density of states): 39 s on 16 vCPUs (AMD EPYC)."]}}